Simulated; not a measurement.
{"material": "amorphous Al₅₁Sr₂₉Si₂₀ oxide", "family": "silicate, aluminate and oxynitride glasses", "design": {"Al": 51, "Mg": 0, "Sr": 29, "La": 0, "Y": 0, "Sc": 0, "Ta": 0, "Ti": 0, "nitrogen": 0}, "nominal_atomic_percent": {"Al": 20.77, "Sr": 11.81, "Si": 8.15, "O": 59.27}, "method": "One small cell of this glass, which a learned potential quenched from the melt. r²SCAN in the DFT code relaxed the atoms without spin, in a cell whose volume the potential had set, and HSE06 was run on the result. A gap lies between a cell's highest filled and lowest empty levels at Γ, so tail and defect states count. The formation energy is from the elements' crystals and O₂ and N₂ molecules, with no correction. The quench is many orders of magnitude faster than any real melt's, and the glass has no hydrogen or pores, so a deposited film may be denser or lighter. This composition may crystallise or unmix when it is really melted.", "check_against_measurements": "None of these values has been checked against measurements.", "atoms_in_the_cell": {"Al": 16, "O": 45, "Si": 6, "Sr": 9}, "shows_crystalline_order": false, "formation_energy_ev_per_atom": -3.188, "r2scan_gap_ev": 3.814, "hse06_gap_ev": 4.817, "relaxation": {"converged": true, "steps": 7, "energy_change_ev": -0.083, "largest_force_left_ev_per_angstrom": 0.037}, "structure_from_the_learned_potential": {"cubic_cell_side_angstrom": 10.217, "positions_angstrom": {"Al": [[1.705, 2.799, 7.226], [3.142, 0.346, 3.617], [6.729, 3.712, 8.516], [1.085, 3.016, 0.051], [9.036, 3.305, 6.605], [7.223, 1.537, 2.772], [7.724, 5.105, 4.698], [5.834, 9.15, 2.705], [9.787, 6.414, 6.451], [5.024, 4.532, 6.296], [8.415, 7.372, 3.532], [1.831, 9.953, 0.759], [8.739, 5.944, 8.699], [2.534, 5.06, 2.139], [2.326, 5.438, 5.447], [7.36, 9.796, 0.215]], "O": [[9.646, 7.37, 2.236], [1.309, 3.833, 1.638], [2.868, 1.446, 7.246], [0.656, 8.729, 0.2], [6.845, 2.815, 10.055], [8.218, 8.301, 0.209], [1.886, 3.795, 5.804], [1.585, 1.355, 0.197], [9.429, 4.896, 7.37], [5.314, 8.19, 1.349], [9.807, 6.276, 10.086], [4.719, 9.932, 3.693], [3.843, 5.807, 6.261], [8.495, 0.764, 9.838], [5.119, 3.599, 7.822], [7.466, 5.832, 3.074], [7.174, 5.325, 9.102], [9.303, 8.948, 4.395], [4.331, 9.608, 6.74], [4.864, 3.33, 5.021], [6.92, 0.054, 1.85], [7.665, 0.897, 4.33], [4.129, 4.373, 2.568], [9.547, 3.254, 9.973], [2.246, 0.015, 5.115], [8.963, 6.418, 4.928], [8.499, 2.315, 1.863], [7.474, 9.556, 6.372], [4.658, 7.423, 9.141], [1.249, 6.615, 6.2], [9.013, 7.377, 7.694], [2.025, 5.717, 3.713], [0.109, 2.117, 6.784], [7.605, 2.717, 7.377], [5.793, 2.452, 2.775], [6.988, 8.468, 3.896], [1.737, 9.214, 7.528], [1.989, 9.896, 2.493], [1.95, 3.514, 8.821], [3.187, 2.083, 3.422], [3.402, 9.585, 0.034], [6.536, 5.362, 5.936], [5.883, 9.769, 9.503], [8.768, 3.684, 4.865], [2.935, 6.053, 0.793]], "Si": [[9.668, 7.737, 0.632], [7.907, 9.59, 4.839], [2.789, 10.086, 6.695], [4.752, 8.712, 10.082], [4.489, 3.075, 3.453], [8.343, 2.268, 0.207]], "Sr": [[5.828, 1.301, 6.237], [9.65, 9.884, 7.849], [9.297, 4.777, 1.803], [5.817, 7.682, 6.991], [3.933, 1.813, 9.398], [5.407, 5.764, 0.864], [1.272, 8.078, 4.026], [0.745, 2.385, 4.131], [2.269, 6.834, 8.777]]}}, "structure_relaxed_by_dft": {"cubic_cell_side_angstrom": 10.217, "positions_angstrom": {"Al": [[1.738, 2.801, 7.268], [3.15, 0.33, 3.629], [6.747, 3.723, 8.462], [1.076, 2.986, 0.084], [9.081, 3.305, 6.615], [7.186, 1.529, 2.746], [7.772, 5.104, 4.736], [5.811, 9.128, 2.701], [9.846, 6.428, 6.478], [5.042, 4.525, 6.254], [8.421, 7.355, 3.558], [1.828, 9.919, 0.78], [8.756, 5.951, 8.696], [2.492, 5.083, 2.136], [2.355, 5.452, 5.458], [7.345, 9.793, 0.209]], "O": [[9.64, 7.359, 2.25], [1.282, 3.835, 1.656], [2.918, 1.46, 7.254], [0.648, 8.7, 0.222], [6.836, 2.822, 10.007], [8.203, 8.298, 0.23], [1.943, 3.813, 5.859], [1.579, 1.328, 0.255], [9.466, 4.904, 7.376], [5.277, 8.177, 1.341], [9.792, 6.267, 10.116], [4.728, 9.918, 3.722], [3.912, 5.841, 6.172], [8.483, 0.758, 9.83], [5.124, 3.605, 7.797], [7.494, 5.814, 3.114], [7.187, 5.331, 9.072], [9.307, 8.976, 4.402], [4.304, 9.571, 6.75], [4.879, 3.327, 4.972], [6.882, 0.043, 1.838], [7.603, 0.895, 4.316], [4.086, 4.364, 2.518], [9.543, 3.23, 9.958], [2.25, 0.027, 5.128], [8.981, 6.443, 4.976], [8.454, 2.313, 1.836], [7.445, 9.538, 6.345], [4.655, 7.422, 9.126], [1.304, 6.646, 6.224], [9.098, 7.398, 7.729], [1.997, 5.698, 3.728], [0.151, 2.11, 6.794], [7.638, 2.711, 7.351], [5.765, 2.451, 2.701], [6.993, 8.452, 3.872], [1.704, 9.278, 7.556], [2.041, 9.817, 2.5], [1.982, 3.466, 8.88], [3.191, 2.065, 3.404], [3.374, 9.553, 10.211], [6.591, 5.316, 5.981], [5.859, 9.783, 9.51], [8.842, 3.699, 4.871], [2.878, 6.109, 0.813]], "Si": [[9.65, 7.725, 0.651], [7.887, 9.594, 4.816], [2.785, 10.106, 6.71], [4.744, 8.712, 10.071], [4.476, 3.078, 3.415], [8.32, 2.267, 0.183]], "Sr": [[5.797, 1.279, 6.234], [9.633, 9.924, 7.812], [9.26, 4.753, 1.813], [5.757, 7.644, 6.918], [3.947, 1.804, 9.441], [5.299, 5.754, 0.772], [1.287, 8.068, 4.026], [0.819, 2.457, 4.169], [2.195, 7.034, 8.834]]}}, "run_times": ["a learned potential's quench at 7 K/ps in LAMMPS, 4 melts to a run, 4 runs (398 to 403 atoms): 4,617 to 4,876 s each on 4 vCPUs (Intel Xeon).", "a learned potential's quench of 6 small cells in LAMMPS (79 atoms): 135 s on 4 vCPUs (Intel Xeon).", "r²SCAN relaxation, 6 runs (76 to 79 atoms): 25 to 61 s each on 16 vCPUs (AMD EPYC, Intel Xeon).", "r²SCAN single point, 6 runs (76 to 79 atoms): 5 to 16 s each on 16 vCPUs (AMD EPYC, Intel Xeon).", "HSE06 single point, 6 runs (76 to 79 atoms): 14 to 71 s each on 16 vCPUs (AMD EPYC, Intel Xeon)."]}